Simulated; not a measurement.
{"material": "I4₁/amd NbBO₄(100) on Fm-3m KH(110)", "family": "junctions of semiconductors and insulators", "design": {"substrate": "KH", "film": "NbBO4", "fit": 1}, "method": "One abrupt interface between two stoichiometric slabs in vacuum, at 0 K, with the film strained to the substrate. Indices are on the axes of each space group's standard setting. Each crystal was relaxed beforehand in r²SCAN+rVV10 in VASP. The learned potential PET-MAD ranked its faces and endings, and with D3 chose the arrangement, and but for magnetic metals and some other magnets set the film's thinning and inner displacements and each slab's far face, which DFT holds as they are. r²SCAN+rVV10 in our DFT code (PAW, 480 eV, dipole correction) relaxed up to 6 Å on each side of the interface, and the same atoms of each slab alone, for up to three pairs of endings. The values are those of the pair with the highest work of separation less the cost of its two cuts, which is the potential's less what the bare slabs gain in DFT. Band edges are those of the unstrained bulk crystals in HSE06, plus any spin–orbit shift from r²SCAN in VASP, lined up by the atoms' potentials in each slab's middle, and followed to the interface along any field there.", "check_against_measurements": {"summary": "The valence offsets were compared with published measurements on 103 pairs, whatever face was measured, and the conduction offsets on 40, many of them derived from measured gaps. They were 0.91 and 0.93 eV off (root mean square). Half of the valence offsets were within 0.38 eV, but 19 missed by over 1 eV, and the worst by 3.9 eV. Sorted afterwards, those with a face that is said to be made neutral by a partly filled plane, or with a warning of a field, did no better than predicting no change, and those with a gap of over 6 eV were about 1.2 eV off. The work and the dipole are unchecked. About a fifth of the library was added after this comparison: most of its magnets, ordered alloys and semimetals, every crystal of over 24 atoms, and those with Pr, Nd or a noble gas.", "properties": {"valence offset": {"bar": "missed, with a mean error in a change of 0.92 eV, against a bar of 0.35 and 1.76 for predicting no change", "least_change_taken_as_resolved": "0.95 eV"}, "conduction offset": {"bar": "missed, with a mean error in a change of 0.70 eV, against a bar of 0.35 and 1.42 for predicting no change", "least_change_taken_as_resolved": "0.95 eV"}}}, "known_limit": "Our DFT code often warns that a k-mesh, which is shifted off Γ, lacks the crystal's symmetry. For 107 bulk crystals with that warning, the HSE06 gaps were within 0.1 eV of VASP's. Its effect on the slabs is untested.", "warnings": ["Nothing tests how far the two crystals would react in time, or whether this interface could be grown. Other faces, endings or oxygen contents can give very different values."], "caution": "Some of these results are doubtful; see the notes after them.", "substrate": {"formula": "KH", "space_group": "Fm-3m", "lattice_lengths_A": [5.623, 5.623, 5.623], "face": "(110)", "cells_in_the_ending": 1, "outer_planes_before_relaxing": "KH, KH at 2.0 Å", "on_the_relaxed_bare_face": "each element's outermost atom lies at a depth of 0.0 Å for K and 0.1 Å for H", "hse06_gap_eV": 4.51, "r2scan_rvv10_gap_without_spin_orbit_coupling_eV": 3.82, "spin_orbit_coupling_included": false, "bare_ionisation_energy_eV": 4.37, "bare_electron_affinity_eV": -0.13}, "film": {"formula": "NbBO4", "space_group": "I4_1/amd", "lattice_lengths_A": [6.216, 6.216, 5.482], "face": "(100)", "cells_in_the_ending": 1, "outer_planes_before_relaxing": "O₂, Nb₂B₂O₄ at 1.1 Å, O₂ at 2.2 Å", "on_the_relaxed_bare_face": "each element's outermost atom lies at a depth of 0.0 Å for O, 0.9 Å for B and 1.1 Å for Nb", "note": "The lattice lengths are the unstrained crystal's, and the bare levels the strained film's.", "hse06_gap_eV": 4.3, "r2scan_rvv10_gap_without_spin_orbit_coupling_eV": 3.18, "spin_orbit_coupling_included": true, "bare_ionisation_energy_eV": 8.89, "bare_electron_affinity_eV": 4.58}, "fit": "2 cells of NbBO₄(100) on 3 of KH(110), with [001] along [001], in 67.1 Å² and 204 atoms; the film is strained by +2.6% and −4.0% in the plane and −0.4% along its normal", "values": {"valence_offset_eV": -0.79, "conduction_offset_eV": -0.99, "work_of_separation_J_per_m2": 1.37, "shortest_distance_across_A": 1.84, "interface_dipole_eV": 3.72, "alignment": "staggered (type II), with the lower conduction edge in NbBO₄ and the higher valence edge in KH"}, "standard_errors": {}, "definitions": {"valence_offset_eV": "The film's valence edge less the substrate's.", "conduction_offset_eV": "The film's conduction edge less the substrate's.", "work_of_separation_J_per_m2": "The energy to part the interface into two relaxed slabs, with the film still strained.", "shortest_distance_across_A": "The shortest distance between an atom of the substrate and one of the film.", "interface_dipole_eV": "How far joining raises the film's levels against the substrate's, from where a common vacuum level puts them."}, "search": ["the learned potential PET-MAD, with D3's dispersion, relaxed 32 placings, and has a work of separation of 1.30 J/m² for this one", "KH ends, before relaxing and in one cell of its face, in KH, KH at 2.0 Å", "NbBO₄ ends, before relaxing and in one cell of its face, in O₂, Nb₂B₂O₄ at 1.1 Å, O₂ at 2.2 Å"], "other_endings": [], "bonding": "shortest distance across 1.84 Å (Nb–H, the film's atom first); contacts within 1.17 times their covalent radii and 0.7 Å of both atoms' shortest: Nb–H 4.5 per nm² at 1.84–1.93 Å, O–K 17.9 per nm² at 2.38–2.93 Å, B–K 4.5 per nm² at 2.97–3.17 Å", "structure": {"cell_A": [[0.0, 5.623, 0.0], [-11.929, 0.0, 0.0], [0.0, 0.0, 50.4]], "symbols": "K H K H K H K H K H K H K H K H K H K H K H K H K H K H K H K H K H K H K H K H K H K H K H K H K H K H K H K H K H K H O O Nb Nb B B O O O O O O O O Nb Nb B B O O O O O O O O Nb Nb B B O O O O O O O O Nb Nb B B O O O O O O O O Nb Nb B B O O O O O O O O Nb Nb B B O O O O O O O O Nb Nb B B O O O O O O O O Nb Nb B B O O O O O O O O Nb Nb B B O O O O O O O O Nb Nb B B O O O O O O O O Nb Nb B B O O O O O O O O Nb Nb B B O O O O O O", "substrate_atoms": 60, "positions_from_the_learned_potential_A": [[-5.96, 2.81, 6.72], [-5.96, 0.0, 6.85], [-7.94, 0.01, 8.68], [-7.96, 2.81, 8.59], [-5.98, 2.81, 10.66], [-5.96, 5.62, 10.71], [-3.98, 0.0, 12.64], [-7.95, 2.81, 12.64], [-5.96, 2.81, 14.63], [-5.96, 0.0, 14.63], [-7.95, 0.0, 16.62], [-3.98, 2.81, 16.62], [-5.96, 2.81, 18.61], [-5.96, 0.0, 18.61], [-8.11, 0.05, 20.68], [-7.9, 2.85, 20.73], [-5.86, 3.21, 22.32], [-5.81, 0.27, 22.26], [-7.14, 1.27, 24.27], [-8.28, 3.86, 25.28], [-1.99, 2.81, 6.72], [-1.98, 0.0, 6.85], [-3.97, 0.01, 8.68], [-3.98, 2.81, 8.59], [-2.0, 2.81, 10.66], [-1.99, 5.62, 10.71], [-0.0, 0.0, 12.64], [-3.98, 2.81, 12.64], [-1.99, 2.81, 14.63], [-1.99, 0.0, 14.63], [-3.98, 0.0, 16.62], [-0.0, 2.81, 16.62], [-1.99, 2.81, 18.61], [-1.99, 0.0, 18.61], [-3.94, 0.06, 20.42], [-3.89, 2.86, 20.64], [-1.9, 2.6, 22.46], [-2.14, 5.39, 22.41], [-4.11, 5.35, 24.34], [-5.45, 3.29, 25.22], [-9.94, 2.81, 6.72], [-9.94, 0.0, 6.85], [-11.92, 0.01, 8.68], [-0.01, 2.81, 8.59], [-9.96, 2.81, 10.66], [-9.94, 5.62, 10.71], [-7.95, 0.0, 12.64], [0.0, 2.81, 12.64], [-9.94, 2.81, 14.63], [-9.94, 0.0, 14.63], [0.0, 0.0, 16.62], [-7.95, 2.81, 16.62], [-9.94, 2.81, 18.61], [-9.94, 0.0, 18.61], [-11.87, 5.54, 20.55], [-0.09, 2.74, 20.61], [-9.89, 2.58, 23.65], [-10.12, 0.07, 22.53], [-0.3, 5.38, 24.31], [-11.48, 3.3, 25.31], [-5.38, 3.23, 43.68], [-8.36, 4.02, 43.68], [-8.36, 0.02, 42.56], [-5.38, 1.61, 42.56], [-5.38, 4.28, 42.74], [-8.36, 2.97, 42.73], [-6.43, 5.34, 42.75], [-7.31, 1.92, 42.75], [-4.32, 5.33, 42.75], [-3.45, 1.92, 42.75], [-8.36, 3.85, 41.46], [-5.38, 3.4, 41.46], [-8.37, 0.52, 40.62], [-5.38, 1.1, 40.62], [-5.38, 2.93, 39.5], [-8.36, 4.32, 39.5], [-8.37, 1.49, 39.5], [-5.37, 0.14, 39.49], [-3.48, 2.48, 39.49], [-4.3, 4.78, 39.49], [-7.28, 2.47, 39.49], [-6.46, 4.78, 39.49], [-5.36, 1.08, 38.39], [-8.38, 0.54, 38.39], [-5.4, 3.35, 37.52], [-8.34, 3.9, 37.52], [-8.36, 0.11, 36.41], [-5.38, 1.51, 36.41], [-5.38, 4.3, 36.41], [-8.36, 2.95, 36.41], [-6.45, 5.3, 36.4], [-7.29, 1.95, 36.4], [-4.29, 5.29, 36.41], [-3.49, 1.96, 36.41], [-8.35, 3.9, 35.29], [-5.39, 3.35, 35.29], [-8.38, 0.54, 34.42], [-5.36, 1.08, 34.42], [-5.38, 2.92, 33.31], [-8.36, 4.33, 33.31], [-8.36, 1.49, 33.31], [-5.38, 0.14, 33.31], [-3.47, 2.48, 33.31], [-4.31, 4.77, 33.31], [-7.28, 2.47, 33.31], [-6.47, 4.78, 33.31], [-5.36, 1.08, 32.19], [-8.38, 0.54, 32.19], [-5.4, 3.35, 31.33], [-8.34, 3.9, 31.33], [-8.36, 0.09, 30.2], [-5.39, 1.51, 30.2], [-5.38, 4.29, 30.2], [-8.35, 2.95, 30.2], [-6.45, 5.29, 30.2], [-7.28, 1.95, 30.21], [-4.29, 5.28, 30.22], [-3.48, 1.97, 30.24], [-8.35, 3.89, 29.1], [-5.35, 3.34, 29.08], [-8.36, 0.56, 28.27], [-5.32, 1.05, 28.23], [-5.4, 2.85, 27.06], [-8.36, 4.37, 27.07], [-8.39, 1.45, 27.1], [-5.38, 0.13, 27.08], [-3.45, 2.49, 26.92], [-4.28, 4.72, 26.99], [-7.28, 2.44, 27.04], [-6.44, 4.75, 27.1], [-5.39, 1.04, 25.99], [-2.35, 0.45, 25.96], [-11.35, 3.23, 43.68], [-2.4, 4.02, 43.68], [-2.4, 0.02, 42.56], [-11.34, 1.61, 42.56], [-11.34, 4.28, 42.74], [-2.4, 2.97, 42.73], [-0.47, 5.34, 42.75], [-1.34, 1.92, 42.75], [-10.29, 5.33, 42.75], [-9.41, 1.92, 42.75], [-2.4, 3.85, 41.46], [-11.34, 3.4, 41.46], [-2.4, 0.52, 40.62], [-11.34, 1.1, 40.62], [-11.35, 2.93, 39.5], [-2.4, 4.32, 39.5], [-2.4, 1.49, 39.5], [-11.34, 0.14, 39.49], [-9.44, 2.48, 39.49], [-10.26, 4.78, 39.49], [-1.32, 2.47, 39.49], [-0.5, 4.78, 39.49], [-11.33, 1.08, 38.39], [-2.41, 0.54, 38.39], [-11.36, 3.35, 37.52], [-2.38, 3.9, 37.52], [-2.4, 0.11, 36.41], [-11.35, 1.51, 36.41], [-11.35, 4.3, 36.41], [-2.4, 2.95, 36.41], [-0.49, 5.3, 36.4], [-1.33, 1.95, 36.4], [-10.26, 5.29, 36.41], [-9.45, 1.96, 36.41], [-2.38, 3.9, 35.29], [-11.36, 3.35, 35.29], [-2.42, 0.54, 34.42], [-11.33, 1.08, 34.42], [-11.34, 2.92, 33.31], [-2.4, 4.33, 33.31], [-2.4, 1.49, 33.31], [-11.34, 0.14, 33.31], [-9.44, 2.48, 33.31], [-10.27, 4.77, 33.31], [-1.31, 2.47, 33.31], [-0.5, 4.78, 33.31], [-11.33, 1.08, 32.19], [-2.41, 0.54, 32.19], [-11.36, 3.35, 31.33], [-2.38, 3.9, 31.33], [-2.4, 0.14, 30.24], [-11.33, 1.52, 30.21], [-11.36, 4.29, 30.21], [-2.39, 2.92, 30.27], [-0.51, 5.29, 30.22], [-1.32, 1.96, 30.24], [-10.27, 5.28, 30.22], [-9.44, 1.97, 30.22], [-2.41, 3.88, 29.12], [-11.38, 3.35, 29.1], [-2.43, 0.57, 28.23], [-11.37, 1.05, 28.27], [-11.33, 2.85, 27.1], [-2.38, 4.33, 27.27], [-2.39, 1.43, 26.99], [-11.32, 0.16, 27.1], [-9.43, 2.5, 27.1], [-10.29, 4.73, 27.11], [-1.34, 2.48, 27.03], [-0.51, 4.75, 27.03], [-11.28, 1.1, 26.04], [-8.46, 0.51, 26.04]], "relaxed_positions_A": [[-5.96, 2.81, 6.72], [-5.96, 0.0, 6.85], [-7.94, 0.01, 8.68], [-7.96, 2.81, 8.59], [-5.98, 2.81, 10.66], [-5.96, 5.62, 10.71], [-3.98, 0.0, 12.64], [-7.95, 2.81, 12.64], [-5.96, 2.81, 14.63], [-5.96, 0.0, 14.63], [-7.95, 0.0, 16.62], [-3.98, 2.81, 16.62], [-5.96, 2.81, 18.61], [-5.96, 0.0, 18.61], [-8.04, -0.01, 20.59], [-7.81, 2.8, 20.57], [-5.94, 2.79, 22.4], [-5.75, 0.03, 22.21], [-7.13, -0.14, 24.29], [-8.45, 3.94, 25.44], [-1.99, 2.81, 6.72], [-1.98, 0.0, 6.85], [-3.97, 0.01, 8.68], [-3.98, 2.81, 8.59], [-2.0, 2.81, 10.66], [-1.99, 5.62, 10.71], [0.0, 0.0, 12.64], [-3.98, 2.81, 12.64], [-1.99, 2.81, 14.63], [-1.99, 0.0, 14.63], [-3.98, 0.0, 16.62], [0.0, 2.81, 16.62], [-1.99, 2.81, 18.61], [-1.99, 0.0, 18.61], [-3.91, -0.04, 20.42], [-3.88, 2.77, 20.72], [-1.8, 2.64, 22.43], [-2.04, 5.46, 22.43], [-4.02, 5.55, 24.29], [-5.48, 3.4, 25.2], [-9.94, 2.81, 6.72], [-9.94, 0.0, 6.85], [-11.92, 0.01, 8.68], [-0.01, 2.81, 8.59], [-9.96, 2.81, 10.66], [-9.94, 5.62, 10.71], [-7.95, 0.0, 12.64], [0.0, 2.81, 12.64], [-9.94, 2.81, 14.63], [-9.94, 0.0, 14.63], [0.0, 0.0, 16.62], [-7.95, 2.81, 16.62], [-9.94, 2.81, 18.61], [-9.94, 0.0, 18.61], [-11.77, 5.55, 20.59], [-0.09, 2.74, 20.52], [-9.66, 2.09, 24.28], [-9.87, -0.04, 22.64], [-0.23, 5.36, 24.31], [-11.44, 3.35, 25.37], [-5.43, 3.31, 43.74], [-8.41, 4.09, 43.73], [-8.41, 0.09, 42.61], [-5.43, 1.68, 42.61], [-5.43, 4.35, 42.79], [-8.41, 3.05, 42.79], [-6.48, 5.41, 42.8], [-7.36, 1.99, 42.8], [-4.38, 5.41, 42.81], [-3.5, 1.99, 42.81], [-8.42, 3.93, 41.51], [-5.43, 3.48, 41.51], [-8.42, 0.6, 40.67], [-5.43, 1.18, 40.67], [-5.43, 3.01, 39.56], [-8.41, 4.39, 39.56], [-8.42, 1.56, 39.55], [-5.43, 0.22, 39.55], [-3.53, 2.55, 39.55], [-4.35, 4.85, 39.55], [-7.33, 2.54, 39.55], [-6.51, 4.86, 39.55], [-5.42, 1.16, 38.44], [-8.43, 0.62, 38.44], [-5.45, 3.43, 37.58], [-8.39, 3.97, 37.57], [-8.41, 0.19, 36.46], [-5.43, 1.59, 36.46], [-5.43, 4.38, 36.46], [-8.41, 3.03, 36.46], [-6.5, 5.37, 36.46], [-7.34, 2.03, 36.46], [-4.34, 5.36, 36.46], [-3.54, 2.04, 36.46], [-8.4, 3.97, 35.35], [-5.45, 3.43, 35.35], [-8.43, 0.62, 34.48], [-5.41, 1.16, 34.48], [-5.43, 3.0, 33.37], [-8.42, 4.4, 33.37], [-8.42, 1.57, 33.36], [-5.43, 0.21, 33.36], [-3.52, 2.56, 33.36], [-4.36, 4.84, 33.36], [-7.33, 2.55, 33.37], [-6.52, 4.85, 33.37], [-5.42, 1.16, 32.25], [-8.43, 0.62, 32.25], [-5.45, 3.43, 31.38], [-8.39, 3.97, 31.38], [-8.41, 0.18, 30.27], [-5.44, 1.58, 30.24], [-5.43, 4.36, 30.24], [-8.41, 3.02, 30.27], [-6.5, 5.36, 30.24], [-7.33, 2.03, 30.27], [-4.34, 5.35, 30.26], [-3.53, 2.04, 30.3], [-8.41, 3.96, 29.17], [-5.4, 3.41, 29.13], [-8.41, 0.64, 28.33], [-5.38, 1.12, 28.24], [-5.46, 2.92, 27.07], [-8.44, 4.46, 27.2], [-8.43, 1.54, 27.15], [-5.44, 0.22, 27.07], [-3.51, 2.56, 26.94], [-4.35, 4.79, 26.99], [-7.34, 2.55, 27.14], [-6.51, 4.82, 27.07], [-5.47, 1.13, 25.98], [-2.38, 0.48, 26.04], [-11.4, 3.31, 43.74], [-2.45, 4.09, 43.73], [-2.45, 0.09, 42.61], [-11.39, 1.68, 42.61], [-11.4, 4.35, 42.79], [-2.45, 3.05, 42.79], [-0.52, 5.41, 42.8], [-1.39, 1.99, 42.8], [-10.34, 5.41, 42.81], [-9.47, 1.99, 42.81], [-2.45, 3.93, 41.51], [-11.39, 3.48, 41.51], [-2.45, 0.6, 40.67], [-11.39, 1.18, 40.67], [-11.4, 3.01, 39.56], [-2.45, 4.39, 39.56], [-2.45, 1.56, 39.55], [-11.39, 0.22, 39.55], [-9.49, 2.55, 39.55], [-10.31, 4.85, 39.55], [-1.37, 2.54, 39.55], [-0.55, 4.86, 39.55], [-11.38, 1.16, 38.44], [-2.46, 0.62, 38.44], [-11.42, 3.43, 37.58], [-2.43, 3.97, 37.57], [-2.45, 0.19, 36.46], [-11.4, 1.59, 36.46], [-11.4, 4.38, 36.46], [-2.45, 3.03, 36.46], [-0.54, 5.37, 36.46], [-1.38, 2.03, 36.46], [-10.31, 5.36, 36.46], [-9.5, 2.04, 36.46], [-2.43, 3.97, 35.35], [-11.41, 3.43, 35.35], [-2.47, 0.62, 34.48], [-11.38, 1.16, 34.48], [-11.4, 3.0, 33.37], [-2.45, 4.4, 33.37], [-2.45, 1.57, 33.36], [-11.39, 0.21, 33.36], [-9.49, 2.56, 33.36], [-10.32, 4.84, 33.36], [-1.36, 2.55, 33.37], [-0.55, 4.85, 33.37], [-11.38, 1.16, 32.25], [-2.46, 0.62, 32.25], [-11.42, 3.43, 31.38], [-2.43, 3.97, 31.38], [-2.45, 0.21, 30.29], [-11.39, 1.59, 30.27], [-11.41, 4.37, 30.27], [-2.45, 3.01, 30.31], [-0.56, 5.36, 30.27], [-1.37, 2.04, 30.28], [-10.32, 5.36, 30.27], [-9.5, 2.04, 30.28], [-2.46, 3.97, 29.16], [-11.42, 3.42, 29.16], [-2.48, 0.65, 28.29], [-11.44, 1.12, 28.32], [-11.39, 2.92, 27.18], [-2.45, 4.4, 27.3], [-2.44, 1.5, 27.05], [-11.39, 0.22, 27.14], [-9.49, 2.57, 27.16], [-10.34, 4.82, 27.16], [-1.4, 2.56, 27.05], [-0.55, 4.8, 27.09], [-11.36, 1.16, 26.08], [-8.47, 0.63, 26.09]], "largest_force_eV_per_A": 0.068}, "notes_on_the_results": {"warnings": ["The joined cell has rearranged, moving an atom of K in KH by 1.9 Å, and another search could end elsewhere.", "The crystals have begun to react or mix, and the values include that. These atoms have lost at least half of their shortest bonds to their own crystal, and are bonded to the other: 2 H of KH (from K to Nb) and 1 K of KH (from H to O)."]}, "run_times": ["structure search with the learned potential PET-MAD and D3 (204 atoms): 1,060 s on 16 vCPUs (AMD EPYC).", "r²SCAN+rVV10 potentials and edges of a bulk crystal in our DFT code, 2 runs (2 to 12 atoms): 6 s each on 16 vCPUs (AMD EPYC, Intel Xeon).", "HSE06 band edges of a bulk crystal in our DFT code, 2 runs (2 to 12 atoms): 4 to 11 s each on 16 vCPUs (AMD EPYC).", "r²SCAN+rVV10 relaxation of a slab in our DFT code, 3 runs (60 to 204 atoms): 43 to 926 s each on 16 vCPUs (Intel Xeon).", "r²SCAN+rVV10 single point of a slab in our DFT code, 3 runs (60 to 204 atoms): 27 to 154 s each on 16 vCPUs (Intel Xeon)."]}